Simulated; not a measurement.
{"property": "how strain changes a point defect's energies", "host": "orthorhombic Si2N2O", "formula": "Si2N2O", "defect": "C on a site of N", "symbol": "C_N", "method": "Plane-wave PAW DFT, in a supercell of 160 sites with one k-point away from Γ, Gaussian smearing of 0.01 eV and no symmetry, at 0 K and without vibrations, dispersion or spin–orbit coupling. Each charge starts from its own lowest site, structure and spin, which a search of many sites, rebonded shapes and random moves had found in r²SCAN and HSE06, without strain and with an older build. HSE06 relaxed the atoms to 0.005 eV/Å without strain, and to 0.01 at each strain of the series. DD-r²SCAN, r²SCAN and HSEsol each moved the atoms again, without strain. Each method has its own lattice and elastic constants, and its cutoff's middle is 510 eV in HSE06, 570 eV in DD-r²SCAN, 570 eV in r²SCAN and 570 eV in HSEsol. DD-r²SCAN is a dielectric-dependent global hybrid on r²SCAN, whose 31.1% of exact exchange is the inverse of r²SCAN's optical permittivity. Each relaxed cell was searched for lower electronic states, with an open shell's net spin held. A strained one starts from the unstrained structure and magnetic order, so another form may come lower under strain. Dipoles come from the stress less the perfect supercell's, averaged over the defect's own symmetry. Charged formation energies have Kumagai and Oba's correction, with r²SCAN's static permittivity and its slope in the strain. Their dipoles take the band edge's own slope, in place of the program's estimated offset.", "known_error": "Against measurements, and as a share of their mean size, HSE06 missed the volumes of 12 dopants in Si, Ge, GaAs and diamond by 20% on average, the pressure shifts of 16 levels in Si, Ge, GaAs and InP by 19%, and the traceless dipoles of 6 defects in Si and diamond by 26%, with every clear sign right. Most of those levels' shifts are largely the band's own. No other host was checked, and so no oxide or nitride.", "definitions": "Strain and stress are positive in tension. The conventional cell's a lies along x and its b in the plane of x and y, and tensors are listed as xx, yy, zz, yz, xz and xy. The elastic dipole is minus the formation energy's slope in the strain, with the atoms' chemical potentials fixed. The relaxation volume is that energy's slope in the pressure, where 1 Å³ is 6.24 meV/GPa. It's the crystal's change of volume at a fixed number of sites. An atom's listed neighbours are only its nearest, and may leave out bonds that are over about a tenth longer. A charged defect's values depend on where its electrons go, and have the Fermi level tied to the valence band's top unless they name the conduction band. Where a strain splits either edge, dipoles and slopes take its mean, while the series takes the highest valence state and the lowest conduction one. Under biaxial strain the crystal is a film on the named plane with a free face, and under uniaxial stress a bar along the named direction with free sides, both by linear elasticity. The values hold only for the printed form and its copies under the host's symmetry. Any form on an unlike site or along an unlike bond wasn't strained, though it can lie close in energy and have slopes of the other sign.", "notes": ["All the methods share a supercell and k-point that needn't have the host's symmetry. Where an unpaired electron has nearly equal orbitals to choose from, that can pick one or turn the dipole.", "r²SCAN has no value for the charge +1, since its spin was shared out differently."], "host_crystal": {"space_group": "Cmc2_1", "a_b_c_Å": {"HSE06": [8.887, 5.506, 4.857], "DD-r²SCAN": [8.832, 5.474, 4.829], "r²SCAN": [8.885, 5.501, 4.856], "HSEsol": [8.856, 5.485, 4.836]}, "volume_per_atom_Å3": {"HSE06": 11.88, "DD-r²SCAN": 11.67, "r²SCAN": 11.87, "HSEsol": 11.75}, "bulk_modulus_GPa": {"HSE06": 143, "DD-r²SCAN": 147, "r²SCAN": 134, "HSEsol": 139}, "elastic_constants_in_HSE06_GPa": {"C11": 337, "C12": 91, "C13": 59, "C22": 260, "C23": 39, "C33": 337, "C44": 143, "C55": 64, "C66": 80}, "band_gap_eV": {"HSE06": 6.59, "DD-r²SCAN": 8.2, "r²SCAN": 5.63, "HSEsol": 6.57}, "gap_under_pressure_meV_per_GPa": {"HSE06": 57.8, "DD-r²SCAN": 63.2, "r²SCAN": 66.4, "HSEsol": 59.0}, "dipole_to_add_per_unit_charge_for_the_conduction_band_in_HSE06_eV": [11.1, 5.8, 9.1, 0.0, 0.0, 0.0]}, "states": [{"charge": 1, "net_spin_μB": 0, "structure_in_HSE06": {"point_group_within_0.1_Å": "1", "in_words": "One C has 3 Si at 1.86 to 1.87 Å, and lies on a site of N, which in the perfect crystal has 3 neighbours at a mean 1.72 Å.", "nearest_atoms_Å": ["C 0.00 0.00 0.00", "Si -0.44 -0.19 -1.79", "Si 0.94 -1.37 0.83", "Si -0.51 1.58 0.85"]}, "Bader_charges_and_volumes_in_HSE06": "C -1.77 e and 17.3 Å³; the perfect host's N -2.39 e and 17.4 Å³; the perfect host's O -1.69 e and 17.7 Å³; the perfect host's Si +3.24 e and 3.0 Å³", "elastic_dipole_eV": {"HSE06": [0.0, 1.6, 5.5, -0.2, -0.7, 0.3], "DD-r²SCAN": [-0.7, 1.4, 5.4, -0.3, -0.9, 0.4], "HSEsol": [-0.5, 1.0, 5.2, -0.2, -0.7, 0.3]}, "relaxation_volume_Å3": {"HSE06": 2.8, "DD-r²SCAN": 2.4, "HSEsol": 2.3}, "relaxation_volume_with_the_Fermi_level_at_the_conduction_band_Å3": {"HSE06": 12.0, "DD-r²SCAN": 12.5, "HSEsol": 11.7}, "slopes_of_the_formation_energy": {"meV_per_%_of_biaxial_strain": {"(0 0 1)": {"HSE06": 0, "DD-r²SCAN": 7, "HSEsol": 10}}, "meV_per_%_of_strain_under_uniaxial_stress": {"[1 0 0]": {"HSE06": 13, "DD-r²SCAN": 19, "HSEsol": 15}}}}, {"charge": 0, "net_spin_μB": 1, "structure_in_HSE06": {"point_group_within_0.04_Å": "1", "in_words": "One C has 3 Si at 1.80 to 1.81 Å, and lies on a site of N, which in the perfect crystal has 3 neighbours at a mean 1.72 Å. The largest moments, in μB, are 0.62 on C.", "nearest_atoms_Å": ["C 0.00 0.00 0.00", "Si -0.37 -0.16 -1.76", "Si -0.40 1.58 0.79", "Si 0.99 -1.30 0.78"]}, "Bader_charges_and_volumes_in_HSE06": "C -2.27 e and 19.1 Å³", "elastic_dipole_eV": {"HSE06": [3.1, 4.5, 6.5, 0.0, 0.6, -1.0], "DD-r²SCAN": [2.9, 4.2, 6.5, 0.0, 0.6, -1.1], "r²SCAN": [2.7, 3.8, 6.3, 0.0, 0.5, -1.0], "HSEsol": [2.6, 3.7, 6.0, 0.0, 0.6, -1.0]}, "relaxation_volume_Å3": {"HSE06": 5.4, "DD-r²SCAN": 5.0, "r²SCAN": 5.2, "HSEsol": 4.8}, "slopes_of_the_formation_energy": {"meV_per_%_of_biaxial_strain": {"(0 0 1)": {"HSE06": -57, "DD-r²SCAN": -54, "r²SCAN": -50, "HSEsol": -47}}, "meV_per_%_of_strain_under_uniaxial_stress": {"[1 0 0]": {"HSE06": -8, "DD-r²SCAN": -7, "r²SCAN": -8, "HSEsol": -6}}}}, {"charge": -1, "net_spin_μB": 0, "structure_in_HSE06": {"point_group_within_0.1_Å": "1", "in_words": "One C has 3 Si at 1.74 Å, and lies on a site of N, which in the perfect crystal has 3 neighbours at a mean 1.72 Å.", "nearest_atoms_Å": ["C 0.00 0.00 0.00", "Si -1.03 -1.20 0.72", "Si 0.29 1.55 0.73", "Si 0.28 -0.12 -1.71"]}, "Bader_charges_and_volumes_in_HSE06": "C -2.90 e and 21.6 Å³", "elastic_dipole_eV": {"HSE06": [6.1, 5.4, 7.7, 0.4, -1.6, 2.3], "DD-r²SCAN": [6.5, 5.7, 8.0, 0.4, -1.6, 2.4], "r²SCAN": [6.1, 5.7, 8.0, 0.4, -1.5, 2.3], "HSEsol": [6.2, 5.4, 7.6, 0.4, -1.5, 2.3]}, "relaxation_volume_Å3": {"HSE06": 7.1, "DD-r²SCAN": 7.3, "r²SCAN": 7.8, "HSEsol": 7.3}, "relaxation_volume_with_the_Fermi_level_at_the_conduction_band_Å3": {"HSE06": -2.2, "DD-r²SCAN": -2.8, "r²SCAN": -2.8, "HSEsol": -2.1}, "slopes_of_the_formation_energy": {"meV_per_%_of_biaxial_strain": {"(0 0 1)": {"HSE06": -92, "DD-r²SCAN": -100, "r²SCAN": -99, "HSEsol": -95}}, "meV_per_%_of_strain_under_uniaxial_stress": {"[1 0 0]": {"HSE06": -33, "DD-r²SCAN": -36, "r²SCAN": -34, "HSEsol": -35}}}}], "levels": [{"transition": "(+1/0)", "above_the_valence_band_eV": {"HSE06": 0.11, "DD-r²SCAN": 0.74, "HSEsol": 0.14}, "growth_of_its_distance_from_the_valence_band_meV_per_GPa": {"HSE06": 16, "DD-r²SCAN": 16, "HSEsol": 16}, "growth_of_its_distance_from_the_conduction_band_meV_per_GPa": {"HSE06": 42, "DD-r²SCAN": 47, "HSEsol": 43}}, {"transition": "(0/-1)", "above_the_valence_band_eV": {"HSE06": 2.66, "DD-r²SCAN": 3.68, "r²SCAN": 2.06, "HSEsol": 2.62}, "growth_of_its_distance_from_the_valence_band_meV_per_GPa": {"HSE06": 11, "DD-r²SCAN": 14, "r²SCAN": 17, "HSEsol": 16}, "growth_of_its_distance_from_the_conduction_band_meV_per_GPa": {"HSE06": 47, "DD-r²SCAN": 49, "r²SCAN": 50, "HSEsol": 43}}], "agreement_of_the_methods": "Each of the defect's volumes and slopes has 3 to 4 methods. Of the 14 that aren't close to zero, they differ on the sign of 1 (the biaxial slope for the charge +1 on (0 0 1)), and their range is a median 12% of the largest size. They agree on the order of the charges' volumes.", "series_in_HSE06": {"hydrostatic_pressure": {"volume_change_%": [-1.5, 0.0, 1.5], "pressure_GPa": [2.08, 0.0, -2.21], "band_gap_eV": [6.716, 6.587, 6.467], "charge_+1": {"change_in_formation_energy_meV": [28, 0, -44], "the_same_at_the_conduction_band_meV": [157, 0, -164], "mean_distance_from_C_to_its_3_nearest_Si_Å": [1.854, 1.86, 1.868]}, "charge_0": {"change_in_formation_energy_meV": [65, 0, -72], "mean_distance_from_C_to_its_3_nearest_Si_Å": [1.802, 1.807, 1.813]}, "charge_-1": {"change_in_formation_energy_meV": [95, 0, -94], "mean_distance_from_C_to_its_3_nearest_Si_Å": [1.736, 1.739, 1.743]}, "(+1/0)_above_the_valence_band_eV": [0.143, 0.107, 0.078], "(0/-1)_above_the_valence_band_eV": [2.693, 2.663, 2.64]}, "biaxial_strain_on_(0 0 1)": {"strain_%": [-2.0, -1.0, 0.0, 1.0, 2.0], "stress_GPa": [-6.86, -3.59, 0.0, 3.87, 7.85], "volume_change_per_unit_strain": 1.71, "band_gap_eV": [6.892, 6.735, 6.587, 6.447, 6.306], "rise_of_the_valence_top_beyond_its_mean_slope_meV": [-27, -7, 0, -6, -22], "charge_+1": {"change_in_formation_energy_meV": [-73, -19, 0, -16, -60], "the_same_at_the_conduction_band_meV": [232, 128, 0, -156, -341], "mean_distance_from_C_to_its_3_nearest_Si_Å": [1.849, 1.854, 1.86, 1.868, 1.878]}, "charge_0": {"change_in_formation_energy_meV": [77, 46, 0, -60, -133], "mean_distance_from_C_to_its_3_nearest_Si_Å": [1.8, 1.802, 1.807, 1.813, 1.82]}, "charge_-1": {"change_in_formation_energy_meV": [198, 96, 0, -92, -185], "mean_distance_from_C_to_its_3_nearest_Si_Å": [1.735, 1.736, 1.739, 1.743, 1.748]}, "(+1/0)_above_the_valence_band_eV": [0.256, 0.172, 0.107, 0.062, 0.034], "(0/-1)_above_the_valence_band_eV": [2.783, 2.713, 2.663, 2.631, 2.61]}, "uniaxial_stress_along_[1 0 0]": {"strain_%": [-1.0, 0.0, 1.0], "stress_GPa": [-2.97, 0.0, 3.0], "volume_change_per_unit_strain": 0.53, "band_gap_eV": [6.659, 6.587, 6.501], "charge_+1": {"change_in_formation_energy_meV": [-20, 0, 7], "the_same_at_the_conduction_band_meV": [52, 0, -79], "mean_distance_from_C_to_its_3_nearest_Si_Å": [1.858, 1.86, 1.862]}, "charge_0": {"change_in_formation_energy_meV": [5, 0, -10], "mean_distance_from_C_to_its_3_nearest_Si_Å": [1.806, 1.807, 1.808]}, "charge_-1": {"change_in_formation_energy_meV": [30, 0, -35], "mean_distance_from_C_to_its_3_nearest_Si_Å": [1.738, 1.739, 1.74]}, "(+1/0)_above_the_valence_band_eV": [0.131, 0.107, 0.09], "(0/-1)_above_the_valence_band_eV": [2.688, 2.663, 2.637]}}, "run_times": ["HSE06 relaxation and search for lower states of the perfect supercell, in the DFT code (160 atoms): 24 s on one H200.", "HSE06 relaxation and search for lower states, in the DFT code, 3 runs (160 atoms): 22 to 42 s each on one H200.", "HSE06 relaxations and searches for lower states under strain of the perfect supercell, in the DFT code, 3 runs (160 atoms): 44 to 80 s each on one H200.", "HSE06 relaxations and searches for lower states under strain, in the DFT code, 3 runs (160 atoms): 122 to 170 s each on one H200.", "DD-r²SCAN relaxation and search for lower states of the perfect supercell, in the DFT code (160 atoms): 47 s on one H200.", "DD-r²SCAN relaxation and search for lower states, in the DFT code, 3 runs (160 atoms): 31 to 51 s each on one H200.", "r²SCAN relaxation and search for lower states of the perfect supercell, in the DFT code (160 atoms): 101 s on 8 vCPUs (AMD EPYC).", "r²SCAN relaxation and search for lower states, in the DFT code, 3 runs (160 atoms): 84 to 350 s each on 8 vCPUs (AMD EPYC).", "HSEsol relaxation and search for lower states of the perfect supercell, in the DFT code (160 atoms): 34 s on one H200.", "HSEsol relaxation and search for lower states, in the DFT code, 3 runs (160 atoms): 31 to 39 s each on one H200."]}